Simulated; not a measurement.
{"material": "amorphous SiO₂ on 3C-SiC(001), slab 3 of 3", "what": "A dielectric film's permittivity, and the inverse capacitance of its ideal interface, calculated in r²SCAN+rVV10", "check_against_measurements": "Neither the interface capacitance nor the permittivity was checked against measurements on such a channel. On six capacitors the same method's interface capacitance failed its check, doing worse than guessing. So it is only this model interface's, and shouldn't be taken for a real device's.", "starting_cell": "A slab has 18 Å of the channel, at r²SCAN's lattice from VASP, under 15 Å of the insulator, in a cell of 57 Å² with vacuum on both sides. Bridging oxygen closes the channel's back, and one of its deep planes is held. The film is one small network of tetrahedra, which stands in for the glass but repeats with the cell. Its own bonds all join a cation to an anion, hydrogen closes its top, and the interface is abrupt, with no interlayer. The channel has 12 cut bonds. By our own rule, those of its less electronegative atoms go to the film's anions, and any others to its cations. 16 networks were annealed by switching bonds under a model of springs. The learned potential PET-MAD relaxed 12 of low energy, of which 12 kept their bonds. r²SCAN in our DFT code (PAW, 500 eV) relaxed the lowest 3 of those to 0.04 eV/Å. The runs that made it aren't among those below.", "relaxation": "r²SCAN+rVV10 in our DFT code relaxed that cell again, to 0.01 eV/Å, on r²SCAN's lattice, at which it leaves the channel in slight tension (about 0.6% in Ge), with no spin and with only its lowest 3 Å held. No atom moved more than 0.23 Å. It wasn't searched for unstable modes.", "warnings": ["The channel is only about 2 to 3 nm thick, so it is a quantum well and not a wafer's inversion layer. The inverse capacitance includes the carriers' depth in it, and so depends on its thickness, on their sign and density, and on whether the interface holds them. In many such cells they spread through the whole well.", "The k-mesh is too coarse to resolve the subbands away from Γ, or any other valleys, and there is no spin–orbit coupling. Neither effect was tested.", "So small a cell of a glass gives only rough values."], "definitions": "The permittivity is along the film's normal. For a film of thickness t, 1/C per area is t/(ε ε₀) plus this one interface's inverse capacitance, and a capacitor's other interface adds its own. t counts from an arbitrary plane between the two sides, at the height 25.02 Å in the structure below, and each Å by which that plane is moved into the film adds 11.29/ε m²/F. A negative value only means that the film acts thinner than t. The added oxide thickness is the same quantity in Å of SiO₂. The channel's quantum capacitance is left out, and is a further term in series, which can be far larger.", "with_relaxed_ions": {"method": "r²SCAN+rVV10, on 3×4 k-points with 0.026 eV of Fermi–Dirac smearing. A charged sheet over the film draws in 3×10¹² holes per cm², and the values come from a straight line through the potential's change in the film. The ions relax in its field, at 0 K, with the film free along its normal and in shear but clamped in its plane. Constant forces cancel those that the first relaxation left.", "program": "Our DFT code (PAW, 500 eV)", "known_error": "The inverse capacitance depends on the model by several m²/F. Two of CaF₂ on Si(111), with 20 and 30 Å of Si, differ by 3.2. Four of SiO₂ on Si(001), with different bonding, were nearly 5 apart in a trial, which missed our bar of 2.9. The permittivity's error is unknown here. In thicker, unstrained crystalline films on metals it was a median of 4% from measurements, but four of five above 30 were 18 to 110% too high.", "warnings": ["Some of these results are doubtful; see the notes after them."], "errors_from_the_lines_bend_and_any_leak_alone": {"permittivity": 0.07, "inverse_capacitance_m2_per_F": 0.4}, "static_permittivity": 3.99, "inverse_interface_capacitance_m2_per_F": 7.0, "added_oxide_thickness_A": 2.4, "notes_on_the_results": {"warnings": ["The gate stack's results may be inaccurate because the permittivity varies by 1.8% near the middle of the film. Use a thicker film of one material."]}}, "with_frozen_ions": {"method": "r²SCAN+rVV10, on 3×4 k-points with 0.026 eV of Fermi–Dirac smearing. A charged sheet over the film draws in 3×10¹² holes per cm², and the values come from a straight line through the potential's change in the film. The ions are frozen.", "program": "Our DFT code (PAW, 500 eV)", "known_error": "The inverse capacitance depends on the model by several m²/F. Two of CaF₂ on Si(111), with 20 and 30 Å of Si, differ by 3.2. Four of SiO₂ on Si(001), with different bonding, were nearly 5 apart in a trial, which missed our bar of 2.9. The permittivity's error is unknown here. In thicker, unstrained crystalline films on metals it was 5% too high on average.", "warnings": ["Some of these results are doubtful; see the notes after them."], "errors_from_the_lines_bend_and_any_leak_alone": {"permittivity": 0.04, "inverse_capacitance_m2_per_F": 0.7}, "electronic_permittivity": 2.2, "inverse_interface_capacitance_m2_per_F": 10.1, "added_oxide_thickness_A": 3.5, "notes_on_the_results": {"warnings": ["The gate stack's results may be inaccurate because the permittivity varies by 1.7% near the middle of the film. Use a thicker film of one material."]}}, "structure": {"about": "As relaxed above.", "cell_in_the_plane_A": [[8.708, 0.0], [2.177, 6.531]], "symbols": "Si Si Si Si Si Si C C C C C C Si Si Si Si Si Si C C C C C C Si Si Si Si Si Si C C C C C C Si Si Si Si Si Si C C C C C C Si Si Si Si Si Si C C C C C C Si Si Si Si Si Si C C C C C C Si Si Si Si Si Si C C C C C C Si Si Si Si Si Si C C C C C C Si Si Si Si Si Si O O O O O O Si Si Si Si Si Si Si Si Si Si Si Si Si Si Si Si Si Si O O O O O O O O O O O O O O O O O O O O O O O O O O O O O O O O O O O O O O O O H H H H", "positions_A": "0.19 0.25 24.79; 2.28 2.25 24.48; 6.40 6.23 24.78; 6.48 2.33 24.52; 4.26 4.30 24.47; 8.69 4.16 24.64; 1.10 3.27 23.46; 3.37 1.02 23.60; 3.19 5.51 23.57; 5.41 3.29 23.39; 7.59 1.08 23.65; 7.65 5.40 23.64; 2.19 0.01 22.48; 2.15 4.41 22.44; 4.37 2.13 22.42; 8.71 6.51 22.52; 6.55 4.37 22.42; 8.70 2.17 22.45; 1.09 1.09 21.38; 3.25 3.27 21.38; 5.47 1.06 21.36; 7.62 3.26 21.35; 5.45 5.46 21.36; 9.77 5.46 21.36; 8.70 0.00 20.28; 2.17 2.19 20.28; 6.54 6.53 20.27; 6.53 2.17 20.28; 4.36 4.35 20.29; 8.71 4.36 20.27; 9.79 3.27 19.19; 3.26 1.10 19.20; 3.27 5.44 19.20; 5.44 3.26 19.19; 7.63 1.09 19.18; 7.61 5.44 19.18; 2.18 0.00 18.11; 2.18 4.35 18.10; 4.35 2.18 18.10; 8.71 6.53 18.10; 6.53 4.35 18.10; 8.71 2.18 18.10; 1.09 1.09 17.02; 3.27 3.27 17.01; 5.44 1.09 17.02; 7.62 3.26 17.01; 5.44 5.44 17.02; 9.80 5.44 17.01; 0.00 0.00 15.93; 2.18 2.18 15.93; 4.35 0.00 15.93; 6.53 2.18 15.93; 4.35 4.35 15.93; 8.71 4.35 15.93; 1.09 3.26 14.84; 3.27 1.09 14.84; 3.27 5.44 14.84; 5.44 3.27 14.84; 7.62 1.09 14.84; 7.62 5.44 14.84; 2.18 0.00 13.75; 2.18 4.35 13.75; 4.35 2.18 13.75; 6.53 0.00 13.75; 6.53 4.35 13.75; 8.71 2.18 13.75; 1.09 1.09 12.66; 3.27 3.27 12.66; 5.44 1.09 12.66; 7.62 3.27 12.66; 5.44 5.44 12.66; 9.80 5.44 12.66; 0.00 0.00 11.58; 2.18 2.18 11.57; 4.35 0.00 11.58; 6.53 2.18 11.58; 4.35 4.35 11.58; 8.71 4.35 11.58; 1.09 3.27 10.49; 3.27 1.09 10.49; 3.27 5.44 10.49; 5.44 3.27 10.49; 7.62 1.09 10.49; 7.62 5.44 10.49; 2.18 0.00 9.40; 2.18 4.35 9.40; 4.35 2.18 9.40; 6.53 0.00 9.40; 6.53 4.35 9.40; 8.71 2.18 9.40; 1.09 1.09 8.31; 3.27 3.27 8.31; 5.44 1.09 8.31; 7.62 3.27 8.31; 5.44 5.44 8.31; 9.80 5.44 8.31; 0.00 0.00 7.26; 2.18 2.18 7.26; 4.35 0.00 7.26; 6.53 2.18 7.26; 4.35 4.35 7.26; 8.71 4.35 7.26; 1.09 3.27 6.52; 3.27 1.09 6.52; 3.27 5.44 6.52; 5.44 3.27 6.52; 7.62 1.09 6.52; 7.62 5.44 6.52; 10.61 6.32 39.57; 10.21 5.10 27.19; 5.72 2.16 35.06; 3.37 3.63 39.96; 7.12 6.12 31.48; 8.78 5.91 34.03; 6.94 0.40 29.21; 1.03 1.28 37.26; 2.97 6.26 34.67; 1.19 1.01 30.09; 5.13 1.28 27.04; 3.17 2.96 28.67; 4.10 1.75 37.60; 8.24 3.68 36.17; 4.70 4.83 30.53; 2.50 1.28 32.71; 3.95 3.84 33.37; 7.72 5.63 38.53; 2.77 2.83 33.00; 8.04 5.50 32.65; 5.23 5.23 25.35; 5.13 0.59 38.05; 7.55 3.23 25.27; 2.00 0.63 34.10; 3.06 5.19 39.63; 1.26 1.20 31.69; 4.27 3.49 29.75; 8.81 4.63 35.01; 1.90 2.27 29.40; 4.58 2.35 36.19; 5.47 2.14 25.74; 5.30 3.04 33.76; 6.32 4.97 30.65; 3.49 4.73 34.63; 8.95 1.01 38.64; 9.45 4.31 26.04; 7.09 6.40 26.28; 4.18 4.79 32.07; 7.54 4.57 37.31; 5.78 0.59 34.70; 10.63 6.39 26.31; 3.79 1.81 27.74; 8.36 0.99 29.66; 9.31 5.50 28.47; 10.32 6.38 33.79; 4.11 2.93 38.69; 0.51 0.19 36.19; 9.27 5.65 38.97; 5.93 0.34 30.45; 7.16 2.64 35.58; 1.30 1.33 25.35; 4.10 6.12 29.76; 6.32 1.39 28.09; 9.45 2.80 36.77; 3.23 3.32 25.26; 3.85 0.61 32.10; 2.62 1.11 37.48; 2.72 4.23 27.79; 6.87 5.21 39.65; 4.28 3.56 41.11; 2.09 2.92 40.23; 8.17 0.33 40.91"}, "run_times": ["r²SCAN+rVV10 relaxation of the stack in our DFT code (170 atoms): 134 s on 32 vCPUs (AMD EPYC).", "r²SCAN+rVV10 gating of the stack with frozen ions in our DFT code (170 atoms): 392 s on 16 vCPUs (AMD EPYC).", "r²SCAN+rVV10 gating of the stack with relaxed ions in our DFT code (170 atoms): 757 s on 32 vCPUs (AMD EPYC)."]}